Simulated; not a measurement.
{"formula": "Sc6CSe5", "space_group": "C2/m", "property": "Bader charges", "method": {"name": "r²SCAN, with Bader's analysis of the density", "program": "our DFT code", "known_error": "In our tests on over 100 crystals, our DFT code's and VASP's mean charges of an element differed by 0.01 e in the median, and by about 0.3 e at most, in perchlorates, where our DFT code's match a calculation with all the electrons."}, "notes": ["Sites are numbered by element in the order of the structure's list, and are given only where an element's atoms differ by 0.05 e or more.", "A Bader charge is not an oxidation state: in a salt it's usually smaller, and in an alloy it also counts how the atoms share the space.", "Our own script averages the atoms' charges, and gives any maximum of the density on a bond between two like atoms of a non-metal or metalloid to those atoms.", "Electrons between the atoms, as in an electride, count as an atom's unless the density has a maximum there."], "structure": {"cell": {"a": 6.578, "b": 11.383, "c": 6.538, "beta": 109.46}, "sites": [["Sc", "4i", 0.213, 0, 0.7771], ["Sc", "8j", 0.2162, 0.1436, 0.2186], ["C", "2a", 0, 0, 0], ["Se", "2d", 0, 0.5, 0.5], ["Se", "4g", 0, 0.3339, 0], ["Se", "4h", 0, 0.1735, 0.5]], "relaxed_in": "r²SCAN", "starting_structure": "a guess, made by putting other elements into another crystal's structure, and relaxing or resizing it with learned potentials"}, "values": {"mean_charges_e": {"Sc": 1.62, "C": -2.45, "Se": -1.45}, "charges_of_unlike_sites_e": {"Se1": -1.43, "Se2": -1.49, "Se3": -1.43}, "mean_basin_volumes_Å3": {"Sc": 11.1, "C": 19.9, "Se": 28.8}}, "ground_state": {"method": "r²SCAN", "program": "our DFT code", "energy_above_hull_meV_per_atom": 0, "magnetic_order": "none"}, "run_times": {"this_property": ["Our DFT code, r²SCAN single point with Bader charges (12 atoms, 448 k-points): 17 s on 16 vCPUs (AMD EPYC)."]}}